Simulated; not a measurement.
{"material": "amorphous Mg₄₈Al₂₇Si₁₅Ti₁₀ oxide", "family": "silicate, aluminate and oxynitride glasses", "design": {"Al": 27, "Mg": 48, "Sr": 0, "La": 0, "Y": 0, "Sc": 0, "Ta": 0, "Ti": 10, "nitrogen": 0}, "nominal_atomic_percent": {"Mg": 20.13, "Al": 11.32, "Si": 6.29, "Ti": 4.19, "O": 58.07}, "method": "One small cell of this glass, which a learned potential quenched from the melt. r²SCAN in the DFT code relaxed the atoms without spin, in a cell whose volume the potential had set, and HSE06 was run on the result. A gap lies between a cell's highest filled and lowest empty levels at Γ, so tail and defect states count. The formation energy is from the elements' crystals and O₂ and N₂ molecules, with no correction. The quench is many orders of magnitude faster than any real melt's, and the glass has no hydrogen or pores, so a deposited film may be denser or lighter. This composition may crystallise or unmix when it is really melted.", "check_against_measurements": "None of these values has been checked against measurements.", "atoms_in_the_cell": {"Al": 10, "Mg": 16, "O": 47, "Si": 5, "Ti": 3}, "shows_crystalline_order": false, "formation_energy_ev_per_atom": -2.999, "r2scan_gap_ev": 3.275, "hse06_gap_ev": 4.567, "relaxation": {"converged": true, "steps": 9, "energy_change_ev": -0.101, "largest_force_left_ev_per_angstrom": 0.017}, "structure_from_the_learned_potential": {"cubic_cell_side_angstrom": 9.855, "positions_angstrom": {"Al": [[5.032, 6.314, 9.319], [3.191, 7.157, 4.185], [1.549, 9.097, 5.946], [3.717, 3.511, 8.241], [6.725, 8.671, 8.831], [7.424, 4.238, 8.536], [3.829, 1.439, 5.728], [5.183, 3.082, 3.574], [0.779, 8.367, 2.87], [2.055, 1.765, 0.21]], "Mg": [[5.789, 8.678, 5.295], [1.116, 8.667, 9.338], [5.758, 7.989, 2.135], [7.038, 4.512, 1.371], [3.769, 9.303, 8.161], [8.403, 7.876, 5.528], [7.433, 5.638, 4.262], [6.095, 1.76, 7.648], [7.679, 3.1, 5.595], [0.562, 5.278, 2.846], [5.423, 5.257, 6.113], [3.679, 0.172, 2.827], [2.56, 6.389, 7.443], [2.619, 4.268, 5.316], [0.572, 4.16, 9.783], [0.533, 1.583, 4.593]], "O": [[7.496, 8.891, 7.21], [5.176, 7.904, 8.523], [3.649, 3.92, 3.441], [5.861, 3.003, 1.957], [9.36, 0.054, 8.717], [4.816, 2.369, 9.137], [4.099, 5.273, 8.209], [7.615, 2.918, 9.774], [1.313, 3.297, 3.967], [1.635, 4.207, 1.594], [6.234, 4.064, 4.537], [3.587, 6.045, 5.485], [6.498, 5.37, 9.515], [9.107, 4.632, 8.135], [6.477, 3.754, 7.167], [7.369, 9.212, 4.065], [2.368, 6.375, 2.732], [2.471, 0.271, 9.341], [4.632, 1.507, 4.161], [9.709, 9.626, 6.059], [0.006, 0.08, 3.28], [8.412, 1.896, 4.217], [7.792, 0.878, 1.798], [9.851, 8.178, 1.176], [5.109, 0.118, 1.489], [2.197, 0.835, 5.484], [2.406, 8.659, 1.917], [4.857, 0.38, 6.709], [4.397, 6.86, 1.064], [2.222, 3.192, 9.04], [3.734, 3.047, 6.496], [8.882, 4.684, 5.409], [1.744, 8.168, 4.482], [2.28, 8.334, 7.309], [2.696, 1.839, 1.946], [1.41, 4.931, 6.709], [9.404, 6.986, 3.359], [6.618, 6.846, 5.538], [6.915, 6.257, 2.468], [4.497, 8.287, 3.79], [9.05, 5.239, 1.212], [7.228, 7.976, 0.51], [2.089, 6.894, 9.732], [0.296, 2.077, 0.472], [6.737, 0.565, 9.214], [9.567, 6.912, 6.732], [8.029, 1.641, 6.985]], "Si": [[2.797, 7.152, 1.312], [8.668, 0.197, 7.233], [9.683, 5.318, 6.708], [2.358, 3.282, 2.671], [8.257, 0.532, 3.357]], "Ti": [[8.578, 1.314, 0.16], [8.478, 6.98, 1.543], [5.756, 1.577, 0.735]]}}, "structure_relaxed_by_dft": {"cubic_cell_side_angstrom": 9.855, "positions_angstrom": {"Al": [[5.025, 6.311, 9.305], [3.188, 7.155, 4.171], [1.536, 9.082, 5.944], [3.704, 3.513, 8.226], [6.722, 8.677, 8.877], [7.433, 4.247, 8.529], [3.833, 1.427, 5.717], [5.195, 3.087, 3.567], [0.756, 8.342, 2.876], [2.062, 1.766, 0.199]], "Mg": [[5.78, 8.704, 5.268], [1.115, 8.67, 9.392], [5.748, 7.941, 2.116], [7.017, 4.52, 1.375], [3.771, 9.306, 8.154], [8.374, 7.882, 5.645], [7.437, 5.676, 4.272], [6.1, 1.759, 7.657], [7.681, 3.106, 5.6], [0.556, 5.262, 2.828], [5.428, 5.273, 6.108], [3.669, 0.169, 2.814], [2.566, 6.381, 7.333], [2.635, 4.247, 5.286], [0.606, 4.241, 9.754], [0.555, 1.594, 4.563]], "O": [[7.541, 8.879, 7.281], [5.179, 7.906, 8.521], [3.657, 3.919, 3.417], [5.872, 2.992, 1.95], [9.392, 0.117, 8.754], [4.788, 2.367, 9.133], [4.083, 5.28, 8.185], [7.621, 2.932, 9.776], [1.322, 3.32, 3.94], [1.649, 4.217, 1.572], [6.237, 4.08, 4.538], [3.589, 6.034, 5.463], [6.486, 5.355, 9.512], [9.119, 4.642, 8.139], [6.48, 3.759, 7.169], [7.381, 9.235, 4.098], [2.358, 6.361, 2.741], [2.459, 0.272, 9.328], [4.631, 1.509, 4.15], [9.704, 9.633, 6.091], [0.019, 0.069, 3.308], [8.437, 1.91, 4.216], [7.813, 0.864, 1.814], [9.829, 8.172, 1.2], [5.089, 0.132, 1.458], [2.207, 0.81, 5.444], [2.4, 8.647, 1.915], [4.866, 0.374, 6.694], [4.375, 6.841, 1.052], [2.203, 3.192, 9.025], [3.737, 3.033, 6.483], [8.855, 4.702, 5.427], [1.724, 8.137, 4.483], [2.312, 8.322, 7.286], [2.703, 1.848, 1.931], [1.411, 4.896, 6.673], [9.379, 6.958, 3.349], [6.613, 6.87, 5.561], [6.92, 6.251, 2.483], [4.492, 8.292, 3.77], [9.041, 5.23, 1.187], [7.196, 7.953, 0.539], [2.033, 6.866, 9.76], [0.307, 2.07, 0.539], [6.731, 0.575, 9.221], [9.616, 6.905, 6.742], [8.018, 1.636, 6.99]], "Si": [[2.776, 7.133, 1.315], [8.683, 0.211, 7.28], [9.696, 5.311, 6.701], [2.369, 3.292, 2.644], [8.281, 0.531, 3.385]], "Ti": [[8.595, 1.361, 0.2], [8.472, 6.953, 1.543], [5.746, 1.579, 0.718]]}}, "run_times": ["a learned potential's quench at 7 K/ps in LAMMPS, 4 melts to a run, 4 runs (396 to 403 atoms): 4,832 to 4,891 s each on 4 vCPUs (AMD EPYC).", "a learned potential's quench of 6 small cells in LAMMPS (81 atoms): 239 s on 4 vCPUs (AMD EPYC).", "r²SCAN relaxation, 6 runs (79 to 83 atoms): 29 to 196 s each on 16 vCPUs (AMD EPYC, Intel Xeon).", "r²SCAN single point, 6 runs (79 to 83 atoms): 8 to 26 s each on 16 vCPUs (AMD EPYC, Intel Xeon).", "HSE06 single point, 6 runs (79 to 83 atoms): 29 to 112 s each on 16 vCPUs (AMD EPYC)."]}